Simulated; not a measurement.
{"title": "Diffusion of Ar through Ta₄N₅, as an interstitial", "series": ["Ar in conducting nitrides, between the sites", "Light impurities in Ta₄N₅, between the sites"], "method": "Plane-wave PAW DFT in VASP 6.6.1, in a neutral periodic cell of the ideal crystal, of fixed size, with no spin–orbit coupling. The supercells have no spin, though PBEsol tested the guest's main structures for a moment. The learned potentials PET-MAD-S 1.6 and PET-OMat-S 1.0 proposed structures and shaped the optimiser's steps, and give none of the values. r²SCAN relaxed them with quicker settings: a coarse 2×2×2 k-mesh, a smearing of 0.2 eV, a cutoff of 400 eV, and softer PAW datasets, some with fewer semicore shells. Those also gave the guest's force constants, by central differences with the host held still. Its final energies are single points at 500 eV, with the recommended or harder datasets, on a 5×5×5 mesh in the coarse mesh's density (Harris's energy), extrapolated from a smearing of 0.1 eV to none. For those each structure was given any symmetry that it had within 0.1 Å, and stretched to those datasets' lattice, which was relaxed at 800 eV. r²SCAN+rVV10, PBEsol and RPBE gave single points at those structures on the coarse mesh, stretched to each one's own lattice (for r²SCAN+rVV10 only to first order, by the pressure), and take r²SCAN's correction for the mesh and its force constants. Each relaxed its own gases and elements.", "search": "Between them the potentials found 67 forms and tried 213 paths. r²SCAN's runs on those that could matter numbered 86 for single points, 2 for relaxations and 10 for searches for saddles. Each new saddle that converged was followed down to its ends. Twenty random cases were searched again, harder and from another seed but with the same potentials. They gave no path that was over 0.02 eV (1%) lower. The guest may push out a host atom that stays near, but the crystal has no other defect. In a real film, grain boundaries are often much faster than the lattice.", "definitions": "A migration barrier is the highest saddle of the lowest path found on which the guest can travel without end in those directions, over its lowest form. Directions are on the conventional cell's three axes. The diffusivity is a lone interstitial's, from harmonic transition-state theory for each hop found, summed over the crystal's network of them. It counts only the guest's own vibrations, and leaves out the host's, tunnelling, recrossing, expansion, melting and changes of phase. The theory fails where a barrier is under a few kT, and an error of 0.1 eV is 0.75 decades at 400 °C. The activation energy and D₀ are those of the tangent to ln D against 1/kT. The permeability is the interstitials' steady flux times a film's thickness, with 1 bar of each named gas on one side and no guest on the other. It assumes a dilute solution, surfaces in equilibrium with the gases, and that no compound of the guest forms, so under a reactive gas it's only a coefficient, to be scaled down to the guest's real activity. A relaxation volume is the defect's swelling of the crystal at a fixed shape: the rise in the cell's pressure times its volume, over the bulk modulus for an even scaling of the perfect crystal. A free crystal's can differ much where the crystal is anisotropic or its atoms shift under pressure, and a small one even in sign. The strain energy is roughly what the even swelling would release, and hasn't been taken off.", "known_errors": "We found no sound measurement for this sort of guest and host, so these values are unchecked. In tests, a still finer mesh moved barriers by up to 0.04 eV (3%) in eight cases, harder datasets at 600 eV by up to 0.01 eV (1%) in six, and a self-consistent density by as much in five. The fine mesh's own correction can be 0.2 eV (about 10%), so the path that the coarse one chose may not be quite the lowest. The cell's size wasn't tested. Relaxation volumes come from the coarse mesh, and were up to 12% off for five interstitials, and probably about 20% for copper's vacancy, though one doubtful test gave 50%. A hop that seemed to lie well under the highest had only one single point, which can miss its top.", "doubts": ["Some of these results are doubtful; see the notes after them."], "host": {"name": "Ta₄N₅", "structure": "rock salt with ordered vacancies on a fifth of the metal sites", "space_group": "I4/m (87)", "r²SCAN lattice constants, Å": [6.871, 6.871, 4.273], "r²SCAN bulk modulus, under a uniform stretch with no relaxation, GPa": 336, "supercell": "135 sites, about 13 Å or more from their images", "formation energy, eV per atom": {"r²SCAN": -1.24, "r²SCAN+rVV10": -1.31, "PBEsol": -1.26, "RPBE": -0.89}, "r²SCAN mean Bader charges, e": {"Ta": 2.13, "N": -1.7}}, "traps": "In r²SCAN, the N vacancy binds this guest by 1.65 eV. In r²SCAN, the Ta vacancy binds this guest by 0.77 eV. Such traps lower the effective diffusivity, but not the steady permeation by interstitials.", "values": {"migration barrier along [0 0 1], eV": {"static": {"r²SCAN": 4.51, "r²SCAN+rVV10": 4.69, "PBEsol": 4.5, "RPBE": 4.11}, "with zero-point energies": {"r²SCAN": 4.5, "r²SCAN+rVV10": 4.68, "PBEsol": 4.48, "RPBE": 4.1}}, "migration barrier in all three dimensions, eV": {"static": {"r²SCAN": 4.96, "r²SCAN+rVV10": 5.12, "PBEsol": 5.44, "RPBE": 4.78}, "with zero-point energies": {"r²SCAN": 4.96, "r²SCAN+rVV10": 5.11, "PBEsol": 5.43, "RPBE": 4.77}}, "agreement": "r²SCAN, r²SCAN+rVV10, PBEsol and RPBE put the lowest static barrier from 4.11 to 4.69 eV, a spread of 13% of r²SCAN's value.", "diffusivity in the fastest direction": {"direction, in r²SCAN at 400 °C": "along [0 0 1]", "log₁₀ D, with D in m²/s": {"100 °C": {"r²SCAN": -66.5, "r²SCAN+rVV10": -69.0, "PBEsol": -66.3, "RPBE": -61.1}, "400 °C": {"r²SCAN": -39.4, "r²SCAN+rVV10": -40.7, "PBEsol": -39.2, "RPBE": -36.4}, "800 °C": {"r²SCAN": -26.8, "r²SCAN+rVV10": -27.6, "PBEsol": -26.7, "RPBE": -24.9}}, "activation energy at 400 °C, eV": {"r²SCAN": 4.51, "r²SCAN+rVV10": 4.69, "PBEsol": 4.5, "RPBE": 4.11}, "log₁₀ D₀ at 400 °C, with D₀ in m²/s": {"r²SCAN": -5.6, "r²SCAN+rVV10": -5.6, "PBEsol": -5.6, "RPBE": -5.6}}, "diffusivity in the slowest direction": {"direction, in r²SCAN at 400 °C": "within the (0 0 1) plane", "log₁₀ D, with D in m²/s": {"100 °C": {"r²SCAN": -72.4, "r²SCAN+rVV10": -74.6, "PBEsol": -78.8, "RPBE": -69.9}, "400 °C": {"r²SCAN": -42.5, "r²SCAN+rVV10": -43.7, "PBEsol": -46.1, "RPBE": -41.1}, "800 °C": {"r²SCAN": -28.7, "r²SCAN+rVV10": -29.4, "PBEsol": -30.9, "RPBE": -27.8}}, "activation energy at 400 °C, eV": {"r²SCAN": 4.96, "r²SCAN+rVV10": 5.12, "PBEsol": 5.44, "RPBE": 4.77}, "log₁₀ D₀ at 400 °C, with D₀ in m²/s": {"r²SCAN": -5.4, "r²SCAN+rVV10": -5.4, "PBEsol": -5.4, "RPBE": -5.4}}, "log₁₀ of the permeability in the fastest direction, in atoms m⁻¹ s⁻¹": {"under Ar": {"100 °C": {"r²SCAN": -153.9, "r²SCAN+rVV10": -153.2, "PBEsol": -152.2, "RPBE": -154.1}, "400 °C": {"r²SCAN": -78.5, "r²SCAN+rVV10": -78.1, "PBEsol": -77.6, "RPBE": -78.6}, "800 °C": {"r²SCAN": -43.5, "r²SCAN+rVV10": -43.3, "PBEsol": -42.9, "RPBE": -43.6}}}}, "the lowest form, in r²SCAN": {"form": "The guest lies 2.14 Å from the nearest site, which is one of N.", "guest's nearest atoms' distances, Å": {"N": [2.42, 2.42, 2.42, 2.42, 2.45, 2.45], "Ta": [3.05, 3.05, 3.05, 3.05, 3.05, 3.05, 3.05, 3.05]}, "guest's Bader charge, e": -0.19, "guest's Bader volume, Å³": 13.4, "quanta of the guest's vibrations, meV": [38, 38, 39], "relaxation volume, Å³": 13.2, "strain energy of the fixed cell, eV": 0.12, "atoms around the guest (x y z from it, Å)": "N -2.31 0.71 0.00; N -0.71 -2.31 0.00; N 0.71 2.31 0.00; N 2.31 -0.71 0.00; N 0.00 0.00 2.45; N 0.00 0.00 -2.45; Ta -0.73 -1.95 2.22; Ta -1.95 0.73 2.22; Ta 1.95 -0.73 2.22; Ta 0.73 1.95 2.22; Ta -0.73 -1.95 -2.22; Ta -1.95 0.73 -2.22; Ta 1.95 -0.73 -2.22; Ta 0.73 1.95 -2.22; Ta -2.78 -1.53 0.00; Ta -1.53 2.78 0.00; Ta 1.53 -2.78 0.00; Ta 2.78 1.53 0.00"}, "the highest saddle for travel along [0 0 1], in r²SCAN": {"on a hop in which": "an atom of N moves 1.74 Å", "form": "The guest lies 1.02 Å from the nearest site, which is one of N. Site with no atom of its own within 0.7 Å: N (1.0 Å from the guest). An atom of N (2.5 Å from the guest) lies off the sites, or shares one.", "guest's nearest atoms' distances, Å": {"N": [2.45, 2.5, 2.51, 2.63, 2.65, 2.99, 3.18], "Ta": [2.62, 2.62, 2.8, 2.87]}, "guest's Bader charge, e": -0.09, "guest's Bader volume, Å³": 15.2, "quanta of the guest's vibrations, meV": [24, 36, 43], "relaxation volume, Å³": 23.8, "strain energy of the fixed cell, eV": 0.39, "atoms around the guest (x y z from it, Å)": "N 1.79 0.72 -1.52; N -2.10 0.73 1.14; N -0.51 -2.19 1.13; Ta -2.19 1.00 -1.02; Ta -0.79 -2.28 -1.03; N 2.35 -0.57 1.05; N 0.81 2.26 1.12; Ta 0.98 2.43 -0.99; Ta 2.45 -1.06 -1.06; N -2.58 -1.15 -0.99; N -1.11 2.81 -0.99; N 0.16 0.08 3.19; N 1.35 -2.75 -1.00; Ta -2.62 -1.48 1.19; Ta -1.40 2.84 1.19; Ta 1.67 -2.70 1.19"}, "the highest saddle for travel in all three dimensions, in r²SCAN": {"on a hop in which": "an atom of Ta moves 2.56 Å and an atom of N moves 1.16 Å", "form": "The guest lies 1.9 Å from the nearest site, which is one of N. Site with no atom of its own within 0.7 Å: Ta (2.8 Å from the guest). An atom of Ta (3.5 Å from the guest) lies off the sites, or shares one.", "guest's nearest atoms' distances, Å": {"N": [2.37, 2.38, 2.43, 2.48, 2.49, 2.62], "Ta": [2.71, 2.88, 3.03, 3.08, 3.08]}, "guest's Bader charge, e": -0.14, "guest's Bader volume, Å³": 13.8, "quanta of the guest's vibrations, meV": [35, 41, 41], "relaxation volume, Å³": 23.4, "strain energy of the fixed cell, eV": 0.38, "atoms around the guest (x y z from it, Å)": "N 2.23 -0.78 -0.15; N -1.18 -2.07 -0.08; N -0.44 0.24 2.38; N -0.31 0.15 -2.46; N 0.42 2.46 -0.10; N -2.47 0.87 -0.09; Ta 1.49 -0.31 2.24; Ta 1.64 -0.57 -2.29; Ta 2.49 1.72 -0.11; Ta -1.01 -1.82 -2.26; Ta -1.15 -1.90 2.13; Ta 0.47 2.20 2.13; Ta 0.47 2.10 -2.29; Ta -2.27 0.99 2.13; Ta -2.20 0.93 -2.29; Ta -3.15 -1.37 -0.13; N 0.85 -2.54 2.17; Ta -1.78 2.95 -0.14"}, "path": {"about": "These hops can be repeated without end, with any steps between forms that differ by under 0.35 Å, which are taken to have no barrier and aren't listed. Energies here are r²SCAN's with the quicker settings, which can be 0.1 eV or more off, over form A, which is the lowest. A form with no energy wasn't fully relaxed in DFT, and its shape may be a learned potential's.", "forms": {"A": {"energy, eV": 0.0, "form": "The guest lies 2.14 Å from the nearest site, which is one of N.", "guest's nearest atoms' distances, Å": {"N": [2.42, 2.42, 2.42, 2.42, 2.45, 2.45], "Ta": [3.05, 3.05, 3.05, 3.05, 3.05, 3.05, 3.05, 3.05]}}, "B": {"energy, eV": null, "form": "The guest lies 1.39 Å from the nearest site, which is one of N. Site with no atom of its own within 0.7 Å: N (1.4 Å from the guest). An atom of N (2.5 Å from the guest) lies off the sites, or shares one.", "guest's nearest atoms' distances, Å": {"N": [2.43, 2.44, 2.49, 2.57, 2.57, 2.88, 3.13], "Ta": [2.75, 2.75, 2.75, 2.77]}}, "C": {"energy, eV": 3.2, "form": "The guest is on a site of N, 0.6 Å from its centre. Site with no atom of its own within 0.7 Å: N (3.2 Å from the guest). An atom of N (2.5 Å from the guest) lies off the sites, or shares one. An atom of N (3.8 Å from the guest) lies off the sites, or shares one.", "guest's nearest atoms' distances, Å": {"N": [2.47, 2.68, 2.69, 2.78, 2.79, 2.96, 3.08, 3.1], "Ta": [2.56, 2.58, 2.71, 2.73]}}}, "hops": [{"from": "A", "to": "B", "top, eV": null, "note": "No saddle was shown to join these forms. The path is a learned potential's or a straight one, which DFT checked only by single points."}, {"from": "B", "to": "C", "in which": "an atom of N moves 1.74 Å", "top, eV": 4.12}, {"from": "C", "to": "C", "in which": "the guest moves 1.19 Å", "top, eV": 3.28}, {"from": "C", "to": "B", "in which": "an atom of N moves 1.74 Å", "top, eV": 4.12}, {"from": "B", "to": "A", "top, eV": null, "note": "No saddle was shown to join these forms. The path is a learned potential's or a straight one, which DFT checked only by single points."}]}, "notes_on_the_results": {"doubts": ["The fixed cell holds 0.39 eV of strain with the highest saddle, and in a larger one its energy would probably be lower by half of that or more.", "The fixed cell holds 0.38 eV of strain with the highest saddle of a further direction, and in a larger one its energy would probably be lower by half of that or more.", "At a limiting saddle it's mostly the host's atoms that move, so its prefactor assumes a quantum of 20 meV for them.", "So high a barrier has many rival paths, and may be too high."]}, "run_times": ["a perfect crystal, relaxed in r²SCAN in VASP, 3 runs (1 to 9 atoms): 60 to 4,619 s each on 32 vCPUs (AMD EPYC).", "a perfect crystal, relaxed in PBEsol in VASP, 2 runs (1 to 9 atoms): 65 to 3,890 s each on 32 vCPUs (AMD EPYC, Intel Xeon).", "a perfect crystal, relaxed in RPBE in VASP, 2 runs (1 to 9 atoms): 53 to 4,510 s each on 32 vCPUs (AMD EPYC).", "a perfect crystal, relaxed in r²SCAN+rVV10 in VASP, 2 runs (1 to 9 atoms): 73 to 2,811 s each on 32 vCPUs (AMD EPYC).", "a reference gas, relaxed in r²SCAN in VASP, with its vibrations, 2 runs (1 to 2 atoms): 55 to 351 s each on 16 vCPUs (AMD EPYC).", "a reference gas, relaxed in PBEsol in VASP, with its vibrations, 2 runs (1 to 2 atoms): 25 to 131 s each on 16 vCPUs (AMD EPYC, Intel Xeon).", "a reference gas, relaxed in RPBE in VASP, with its vibrations, 2 runs (1 to 2 atoms): 31 to 185 s each on 16 vCPUs (AMD EPYC).", "a reference gas, relaxed in r²SCAN+rVV10 in VASP, with its vibrations, 2 runs (1 to 2 atoms): 80 to 1,448 s each on 16 vCPUs (AMD EPYC, Intel Xeon).", "single points in r²SCAN and r²SCAN+rVV10 in VASP, with Bader charges by critic2, and r²SCAN's levels on the fine mesh, 6 runs (135 to 136 atoms): 3,514 to 17,079 s each on 32 vCPUs (AMD EPYC, Intel Xeon).", "a PBEsol single point in VASP, on the coarse mesh, 6 runs (135 to 136 atoms): 796 to 1,747 s each on 16 vCPUs (AMD EPYC).", "a RPBE single point in VASP, on the coarse mesh, 6 runs (135 to 136 atoms): 1,303 to 2,057 s each on 16 vCPUs (AMD EPYC, Intel Xeon).", "a search for forms and paths with the learned potential PET-MAD-S 1.6, which only proposes structures (136 atoms): 2,505 s on 8 vCPUs (Intel Xeon).", "a search for forms and paths with the learned potential PET-OMat-S 1.0, which only proposes structures (136 atoms): 1,295 s on 8 vCPUs (Intel Xeon).", "the choice of the next runs, with any further paths from the learned potential PET-MAD-S 1.6, 15 runs: 2 to 737 s each on 4 vCPUs (AMD EPYC, Intel Xeon).", "a r²SCAN single point in VASP, to screen a proposed structure, 86 runs (136 atoms): 641 to 1,650 s each on 16 vCPUs (AMD EPYC, Intel Xeon).", "a r²SCAN relaxation in VASP, with the guest's force constants, 2 runs (136 atoms): 3,969 to 4,759 s each on 32 vCPUs (AMD EPYC).", "a r²SCAN search for a saddle in VASP, with the guest's force constants and a descent to its ends, 9 runs (136 atoms): 1,433 to 17,953 s each on 32 vCPUs (AMD EPYC, Intel Xeon).", "a r²SCAN search for a saddle in VASP, from an elastic band, with the guest's force constants and a descent to its ends (136 atoms): 11,887 s on 32 vCPUs (AMD EPYC).", "PBEsol single points in VASP, with and without spin, 2 runs (136 atoms): 2,044 to 2,071 s each on 16 vCPUs (AMD EPYC)."]}